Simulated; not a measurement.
{"material": "Fd-3m C(110) on F-43m GaSb(110)", "family": "junctions of semiconductors and insulators", "design": {"substrate": "GaSb", "film": "C", "fit": 1}, "method": "One abrupt interface between two stoichiometric slabs in vacuum, at 0 K, with the film strained to the substrate. Indices are on the axes of each space group's standard setting. Each crystal was relaxed beforehand in r²SCAN+rVV10 in VASP. The learned potential PET-MAD ranked its faces and endings, and with D3 chose the arrangement, and but for magnetic metals and some other magnets set the film's thinning and inner displacements and each slab's far face, which DFT holds as they are. r²SCAN+rVV10 in our DFT code (PAW, 480 eV, dipole correction) relaxed up to 6 Å on each side of the interface, and the same atoms of each slab alone, for up to three pairs of endings. The values are those of the pair with the highest work of separation less the cost of its two cuts, which is the potential's. A bare slab of diamond, Si, Ge or SiC is then run again, as a single point, from alternating spins on its atoms that lack a fourth neighbour. If that lowers it by over 0.02 J/m², the joined cell is run from the same start. A cell that spin lowers by over 0.005 J/m², and leaves with a force of over 0.3 eV/Å, is relaxed again with it, and each cell's lowest state counts. That is done for the first pair of endings, and for any other that trails it by less than the first's bare slabs gain plus 0.15 J/m², and their ranking then counts each joined cell's gain too. Band edges are those of the unstrained bulk crystals in HSE06, plus any spin–orbit shift, lined up by the atoms' potentials in each slab's middle, and followed to the interface along any field there. The spin–orbit shifts of GaSb are from r²SCAN in VASP.", "check_against_measurements": {"summary": "The valence offsets were compared with published measurements on 103 pairs, whatever face was measured, and the conduction offsets on 40, many of them derived from measured gaps. They were 0.91 and 0.93 eV off (root mean square). Half of the valence offsets were within 0.38 eV, but 19 missed by over 1 eV, and the worst by 3.9 eV. Sorted afterwards, those with a face that is said to be made neutral by a partly filled plane, or with a warning of a field, did no better than predicting no change, and those with a gap of over 6 eV were about 1.2 eV off. The work and the dipole are unchecked. About a fifth of the library was added after this comparison: most of its magnets, ordered alloys and semimetals, every crystal of over 24 atoms, and those with Pr, Nd or a noble gas.", "properties": {"valence offset": {"bar": "missed, with a mean error in a change of 0.92 eV, against a bar of 0.35 and 1.76 for predicting no change", "least_change_taken_as_resolved": "0.95 eV"}, "conduction offset": {"bar": "missed, with a mean error in a change of 0.70 eV, against a bar of 0.35 and 1.42 for predicting no change", "least_change_taken_as_resolved": "0.95 eV"}}}, "known_limit": "Our DFT code often warns that a k-mesh, which is shifted off Γ, lacks the crystal's symmetry. For 107 bulk crystals with that warning, the HSE06 gaps were within 0.1 eV of VASP's. Its effect on the slabs is untested.", "warnings": ["Nothing tests how far the two crystals would react in time, or whether this interface could be grown. Other faces, endings or oxygen contents can give very different values."], "caution": "Some of these results are doubtful; see the notes after them.", "substrate": {"formula": "GaSb", "space_group": "F-43m", "lattice_lengths_A": [6.11, 6.11, 6.11], "face": "(110)", "cells_in_the_ending": 1, "outer_planes_before_relaxing": "GaSb, GaSb at 2.2 Å", "on_the_relaxed_bare_face": "each element's outermost atom lies at a depth of 0.0 Å for Sb and 0.8 Å for Ga", "hse06_gap_eV": 0.61, "r2scan_rvv10_gap_without_spin_orbit_coupling_eV": 0.49, "spin_orbit_coupling_included": true, "bare_ionisation_energy_eV": 4.57, "bare_electron_affinity_eV": 3.95}, "film": {"formula": "C", "space_group": "Fd-3m", "lattice_lengths_A": [3.559, 3.559, 3.559], "face": "(110)", "cells_in_the_ending": 1, "outer_planes_before_relaxing": "C₂, C₂ at 1.3 Å, C₂ at 2.5 Å", "note": "The lattice lengths are the unstrained crystal's, and the bare levels the strained film's.", "hse06_gap_eV": 5.3, "r2scan_rvv10_gap_without_spin_orbit_coupling_eV": 4.34, "spin_orbit_coupling_included": false, "bare_ionisation_energy_eV": 6.57, "bare_electron_affinity_eV": 1.27}, "fit": "3 cells of C(110) on 1 of GaSb(110), with [1-1-2] along [1-10], in 26.4 Å² and 94 atoms; the film is strained by −0.9% and −0.9% in the plane and +0.2% along its normal", "values": {"valence_offset_eV": -0.26, "conduction_offset_eV": 4.43, "work_of_separation_J_per_m2": 2.46, "shortest_distance_across_A": 1.98, "interface_dipole_eV": 1.75, "alignment": "straddling (type I), with the lower conduction edge in GaSb and the higher valence edge in GaSb"}, "standard_errors": {}, "definitions": {"valence_offset_eV": "The film's valence edge less the substrate's.", "conduction_offset_eV": "The film's conduction edge less the substrate's.", "work_of_separation_J_per_m2": "The energy to part the interface into two relaxed slabs, with the film still strained.", "shortest_distance_across_A": "The shortest distance between an atom of the substrate and one of the film.", "interface_dipole_eV": "How far joining raises the film's levels against the substrate's, from where a common vacuum level puts them."}, "search": ["the learned potential PET-MAD, with D3's dispersion, relaxed 32 placings, and has a work of separation of 2.77 J/m² for this one", "GaSb ends, before relaxing and in one cell of its face, in GaSb, GaSb at 2.2 Å", "C ends, before relaxing and in one cell of its face, in C₂, C₂ at 1.3 Å, C₂ at 2.5 Å", "the far face of C, away from the interface, is capped with hydrogen, which the count of atoms includes"], "other_endings": [], "bonding": "shortest distance across 1.98 Å (C–Ga, the film's atom first); contacts within 1.17 times their covalent radii and 0.7 Å of both atoms' shortest: C–Ga 11.4 per nm² at 1.98–2.10 Å, C–Sb 11.4 per nm² at 2.17–2.38 Å", "structure": {"cell_A": [[4.32, 0.0, 0.0], [0.0, 6.11, 0.0], [0.0, 0.0, 50.4]], "symbols": "Ga Sb Ga Sb Ga Sb Ga Sb Ga Sb Ga Sb Ga Sb Ga Sb Ga Sb Ga Sb Ga Sb C C C C C C C C C C C C C C C C C C C C C C H H C C C C C C C C C C C C C C C C C C C C C C H H C C C C C C C C C C C C C C C C C C C C C C H H", "substrate_atoms": 22, "positions_from_the_learned_potential_A": [[4.31, 0.46, 7.46], [2.15, 1.74, 6.68], [2.16, 3.03, 9.02], [0.0, 4.57, 9.15], [0.0, 0.01, 11.29], [2.16, 1.55, 11.25], [2.16, 3.05, 13.44], [0.0, 4.58, 13.44], [0.0, 0.0, 15.6], [2.16, 1.53, 15.6], [2.16, 3.05, 17.76], [0.0, 4.58, 17.76], [0.0, 0.0, 19.92], [2.16, 1.53, 19.92], [2.16, 3.05, 22.08], [0.0, 4.58, 22.08], [0.01, 0.04, 24.2], [2.17, 1.53, 24.25], [2.14, 3.1, 26.34], [4.31, 4.59, 26.37], [0.03, 5.08, 28.94], [2.5, 1.78, 28.72], [4.13, 0.63, 42.81], [2.72, 0.1, 42.81], [1.98, 0.62, 41.58], [1.99, 2.14, 41.58], [4.15, 0.62, 40.32], [2.7, 0.11, 40.32], [1.98, 0.62, 39.06], [1.98, 2.15, 39.06], [4.14, 0.62, 37.8], [2.7, 0.11, 37.8], [1.98, 0.62, 36.54], [1.98, 2.15, 36.54], [4.14, 0.62, 35.28], [2.7, 0.11, 35.28], [1.98, 0.62, 34.02], [1.98, 2.15, 34.02], [4.15, 0.62, 32.77], [2.71, 0.11, 32.77], [1.97, 0.64, 31.52], [1.97, 2.15, 31.51], [4.16, 0.58, 30.3], [2.74, 0.12, 30.33], [0.3, 0.28, 43.72], [2.22, 0.45, 43.72], [1.25, 2.66, 42.81], [4.16, 2.14, 42.81], [3.42, 2.66, 41.58], [3.43, 4.18, 41.58], [1.26, 2.65, 40.32], [4.14, 2.15, 40.32], [3.42, 2.65, 39.06], [3.42, 4.18, 39.06], [1.26, 2.65, 37.8], [4.14, 2.15, 37.8], [3.42, 2.65, 36.54], [3.42, 4.18, 36.54], [1.26, 2.65, 35.28], [4.14, 2.15, 35.28], [3.42, 2.65, 34.02], [3.42, 4.18, 34.02], [1.26, 2.66, 32.76], [4.14, 2.15, 32.76], [3.41, 2.66, 31.48], [3.43, 4.19, 31.48], [1.23, 2.68, 30.22], [4.16, 2.08, 30.24], [1.74, 2.31, 43.72], [3.66, 2.48, 43.72], [2.69, 4.7, 42.81], [1.28, 4.17, 42.81], [0.54, 4.69, 41.58], [0.55, 0.11, 41.58], [2.7, 4.69, 40.32], [1.26, 4.18, 40.32], [0.54, 4.69, 39.06], [0.54, 0.11, 39.06], [2.7, 4.69, 37.8], [1.26, 4.18, 37.8], [0.54, 4.69, 36.54], [0.54, 0.11, 36.54], [2.7, 4.69, 35.28], [1.26, 4.18, 35.28], [0.54, 4.69, 34.02], [0.54, 0.11, 34.02], [2.71, 4.69, 32.76], [1.27, 4.18, 32.76], [0.56, 4.68, 31.5], [0.56, 0.09, 31.53], [2.69, 4.74, 30.19], [1.29, 4.19, 30.21], [3.18, 4.35, 43.72], [0.78, 4.52, 43.72]], "relaxed_positions_A": [[4.31, 0.46, 7.46], [2.15, 1.74, 6.68], [2.16, 3.03, 9.02], [0.0, 4.57, 9.15], [0.0, 0.01, 11.29], [2.16, 1.55, 11.25], [2.16, 3.05, 13.44], [0.0, 4.58, 13.44], [0.0, 0.0, 15.6], [2.16, 1.53, 15.6], [2.16, 3.05, 17.76], [0.0, 4.58, 17.76], [0.0, 0.0, 19.92], [2.16, 1.53, 19.92], [2.16, 3.05, 22.08], [0.0, 4.58, 22.08], [0.02, 0.02, 24.22], [2.18, 1.52, 24.22], [2.15, 3.11, 26.31], [4.32, 4.61, 26.38], [0.01, 5.06, 28.94], [2.49, 1.79, 28.66], [4.11, 0.6, 42.78], [2.69, 0.08, 42.78], [1.96, 0.6, 41.55], [1.96, 2.12, 41.55], [4.12, 0.6, 40.29], [2.68, 0.09, 40.29], [1.96, 0.6, 39.03], [1.96, 2.12, 39.03], [4.12, 0.6, 37.77], [2.68, 0.09, 37.77], [1.96, 0.6, 36.51], [1.96, 2.12, 36.51], [4.12, 0.6, 35.25], [2.68, 0.09, 35.25], [1.96, 0.6, 33.99], [1.96, 2.12, 33.99], [4.12, 0.59, 32.74], [2.68, 0.09, 32.74], [1.94, 0.61, 31.48], [1.94, 2.13, 31.46], [4.13, 0.55, 30.26], [2.71, 0.08, 30.31], [0.28, 0.25, 43.69], [2.2, 0.42, 43.69], [1.23, 2.64, 42.78], [4.13, 2.11, 42.78], [3.4, 2.63, 41.55], [3.4, 4.16, 41.55], [1.24, 2.63, 40.29], [4.12, 2.12, 40.29], [3.4, 2.63, 39.03], [3.4, 4.16, 39.03], [1.24, 2.63, 37.77], [4.12, 2.12, 37.77], [3.4, 2.63, 36.51], [3.4, 4.16, 36.51], [1.24, 2.63, 35.25], [4.12, 2.12, 35.25], [3.4, 2.63, 33.99], [3.4, 4.16, 33.99], [1.23, 2.63, 32.73], [4.11, 2.12, 32.72], [3.39, 2.63, 31.43], [3.41, 4.16, 31.45], [1.2, 2.65, 30.17], [4.14, 2.05, 30.19], [1.72, 2.29, 43.69], [3.64, 2.46, 43.69], [2.67, 4.68, 42.78], [1.25, 4.15, 42.78], [0.52, 4.67, 41.55], [0.52, 0.08, 41.55], [2.68, 4.67, 40.29], [1.24, 4.16, 40.29], [0.52, 4.67, 39.03], [0.52, 0.09, 39.03], [2.68, 4.67, 37.77], [1.24, 4.16, 37.77], [0.52, 4.67, 36.51], [0.52, 0.09, 36.51], [2.68, 4.67, 35.25], [1.24, 4.16, 35.25], [0.52, 4.67, 33.99], [0.52, 0.09, 33.99], [2.68, 4.67, 32.72], [1.24, 4.15, 32.73], [0.54, 4.65, 31.47], [0.52, 0.07, 31.5], [2.66, 4.72, 30.16], [1.27, 4.15, 30.17], [3.16, 4.33, 43.69], [0.76, 4.5, 43.69]], "largest_force_eV_per_A": 0.141}, "spins_of_the_dangling_bonds": ["from a start with alternating spins, and in our DFT code's spheres, the 6 atoms with dangling bonds on C's joining face keep 0.26 µB, of both signs, when it's bare, and next to none in the joined cell", "spin on the dangling bonds of its joining face lowers C's bare slab by 0.35 J/m², once it's relaxed again", "starting the dangling bonds with spin lowers the joined cell by next to nothing"], "notes_on_the_results": {"warnings": ["Alone, the slab of C has states deep in its gap, as a face that isn't fully reconstructed does. Its bare levels, the dipole and the work may therefore be far from a real surface's, and so may the line-up where the crystals hardly bond.", "The dangling bonds' spins were started only in the collinear ways that the method names, on structures that were found without them. r²SCAN often favours magnetism too much, and the real face may have none."]}, "run_times": ["structure search with the learned potential PET-MAD and D3 (94 atoms): 303 s on 16 vCPUs (AMD EPYC).", "r²SCAN+rVV10 potentials and edges of a bulk crystal in our DFT code, 2 runs (2 atoms): 4 to 7 s each on 16 vCPUs (AMD EPYC).", "HSE06 band edges of a bulk crystal in our DFT code, 2 runs (2 atoms): 4 to 8 s each on 16 vCPUs (AMD EPYC).", "r²SCAN+rVV10 relaxation of a slab in our DFT code, 3 runs (22 to 94 atoms): 18 to 466 s each on 16 vCPUs (AMD EPYC).", "r²SCAN+rVV10 single point of a slab in our DFT code, 3 runs (22 to 94 atoms): 13 to 60 s each on 16 vCPUs (AMD EPYC).", "r²SCAN+rVV10 single point of a slab, from further starts of its spins, in our DFT code, 3 runs (72 to 94 atoms): 43 to 297 s each on 16 vCPUs (AMD EPYC, Intel Xeon).", "r²SCAN+rVV10 relaxation of a slab, from further starts of its spins, in our DFT code (72 atoms): 199 s on 16 vCPUs (AMD EPYC).", "HSE06 band edges of GaSb, at listed points and over the zone, in our DFT code (2 atoms): 11 s on 16 vCPUs (AMD EPYC).", "HSE06 band edges of C, at listed points and over the zone, in our DFT code (2 atoms): 6 s on 16 vCPUs (AMD EPYC)."]}